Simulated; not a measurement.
{"formula": "Sr2Sb2O2Te3", "space_group": "C2/m", "property": "Seebeck coefficient against doping and temperature", "of": {"carriers": "electrons"}, "method": {"name": "Boltzmann equation at a constant relaxation time, on r²SCAN's bands with spin–orbit coupling and without rVV10", "program": "The DFT code and BoltzTraP2 26.3.1", "known_error": "In our tests on 18 doped crystals with gaps under 1 eV in r²SCAN, it missed 76 measured coefficients by 24 μV/K in the median, and nine in ten by under 100. Our checks add no k-points between the lines that a note describes, so a value can occasionally be off by several times what they show, above all where many bands cross near an edge, as in a supercell."}, "notes": ["The undoped values hang on the gap, and the coefficient above all on the assumption that electrons and holes have the same relaxation time. At 300 K they hold only for a perfect crystal, since a real one's defects can outnumber so few carriers.", "Each mass is that of one parabolic band with as many electrons and the same conductivity or Seebeck coefficient. Those are of the electrons alone, and count the undoped crystal's own among them.", "While one sign of carrier conducts, the coefficient depends on how the relaxation time changes with energy, and not on its length. The second set of values has scattering in proportion to the density of states, which in doped crystals missed measurements by more, nearly always falling short, and sometimes had the wrong sign.", "The highest power factor is sought among the dopings of 10¹⁷ to 10²¹ per cm³ that give the coefficient the carriers' own sign, and leave the Fermi level within 0.5 eV of the gap.", "Doping only moves the Fermi level in the static crystal's bands, which is crude at 10²¹ per cm³. Phonon drag and polarons are left out, and whether the crystal can be so doped or so heated isn't calculated.", "The remaining notes are on the crystal's structure and ground state.", "Without spin–orbit coupling, a narrow gap in r²SCAN+rVV10 of a compound of Sb, Te, Hg or Tl can be too wide as well as too narrow."], "caution": "Some of these results are doubtful; see the notes after them.", "structure": {"cell": {"a": 13.977, "b": 4.225, "c": 9.596, "beta": 121.16}, "sites": [["Sr", "4i", 0.1167, 0, 0.4064], ["Sb", "4i", 0.3103, 0, 0.8535], ["O", "4i", 0.3122, 0, 0.6483], ["Te", "2a", 0, 0, 0], ["Te", "4i", 0.3706, 0, 0.2849]], "relaxed_in": "r²SCAN+rVV10", "starting_structure": "a guess, made by putting other elements into another crystal's structure, and relaxing or resizing it with learned potentials"}, "values": {"net_doping_per_cm3": [1e+18, 1e+19, 1e+20, 1e+21], "seebeck_coefficient_microvolt_per_K": {"300 K": [-526, -330, -143, -51], "600 K": [null, -383, -226, -93], "900 K": [null, null, -274, -122]}, "seebeck_coefficient_with_scattering_by_density_of_states_microvolt_per_K": {"300 K": [-489, -301, -114, 13], "600 K": [224, -196, -173, -16], "900 K": [169, 121, -169, -50]}, "seebeck_coefficient_by_axis_microvolt_per_K": {"best conducting": {"300 K": [-524, -328, -141, null], "600 K": [-175, -384, -220, null], "900 K": [null, null, null, null]}, "second": {"300 K": [-529, -333, -147, -63], "600 K": [-78, -387, -237, -109], "900 K": [20, -132, -290, -140]}, "third": {"300 K": [null, null, null, null], "600 K": [null, null, null, null], "900 K": [null, null, null, null]}}, "conductivity_over_relaxation_time_1e18_per_ohm_m_s": {"300 K": [0.085, 0.85, 8.4, null], "600 K": [0.3, 0.85, 7.9, null], "900 K": [1.7, 1.8, null, null]}, "conductivity_over_relaxation_time_by_axis_1e18_per_ohm_m_s": {"best conducting": {"300 K": [0.18, 1.8, 17, null], "600 K": [0.56, 1.7, 16, null], "900 K": [2.9, 3.2, null, null]}, "second": {"300 K": [0.078, 0.78, 7.8, 79], "600 K": [0.32, 0.83, 7.8, 75], "900 K": [1.9, 1.9, 7.7, 71]}, "third": {"300 K": [null, null, null, null], "600 K": [null, null, null, null], "900 K": [null, null, null, null]}}, "undoped_seebeck_coefficient_microvolt_per_K": {"300 K": 41, "600 K": null, "900 K": null}, "undoped_seebeck_coefficient_with_scattering_by_density_of_states_microvolt_per_K": {"300 K": 513, "600 K": 253, "900 K": 172}, "undoped_seebeck_coefficient_by_axis_microvolt_per_K": {"best conducting": {"300 K": null, "600 K": null, "900 K": null}, "second": {"300 K": null, "600 K": 52, "900 K": 37}, "third": {"300 K": null, "600 K": null, "900 K": null}}, "undoped_conductivity_over_relaxation_time_1e18_per_ohm_m_s": {"300 K": 0.0045, "600 K": 0.3, "900 K": 1.7}, "undoped_conductivity_over_relaxation_time_by_axis_1e18_per_ohm_m_s": {"best conducting": {"300 K": 0.0082, "600 K": 0.54, "900 K": 2.9}, "second": {"300 K": 0.0046, "600 K": 0.33, "900 K": 1.9}, "third": {"300 K": null, "600 K": null, "900 K": null}}, "undoped_carriers_of_each_sign_per_cm3": {"300 K": 2.2e+16, "600 K": 1.6e+18, "900 K": 9.5e+18}, "fermi_level_above_the_conduction_band_bottom_eV": {"300 K": [-0.1, -0.04, 0.04, 0.25], "600 K": [-0.21, -0.12, 0.01, 0.23], "900 K": [-0.24, -0.21, -0.05, 0.2]}, "conductivity_mass_in_electron_masses": {"300 K": [0.33, 0.33, 0.34, null], "600 K": [0.35, 0.35, 0.35, null], "900 K": [0.38, 0.38, null, null]}, "seebeck_mass_in_electron_masses": {"300 K": [1.3, 1.3, 1.2, 1.7], "600 K": [null, 1.3, 1.3, 1.6], "900 K": [null, null, 1.4, 1.5]}, "highest_power_factor_over_relaxation_time_1e10_W_per_m_K2_s": {"300 K": null, "600 K": null, "900 K": null}, "doping_at_that_power_factor_per_cm3": {"300 K": null, "600 K": null, "900 K": null}, "seebeck_coefficient_at_that_power_factor_microvolt_per_K": {"300 K": null, "600 K": null, "900 K": null}, "with_a_coefficient_of_at_least_100_microvolt_per_K": {"highest_power_factor_over_relaxation_time_1e10_W_per_m_K2_s": {"300 K": null, "600 K": null}, "doping_at_that_power_factor_per_cm3": {"300 K": null, "600 K": null}, "seebeck_coefficient_at_that_power_factor_microvolt_per_K": {"300 K": null, "600 K": null}}, "gap_of_these_bands_eV": 0.33}, "ground_state": {"method": "r²SCAN+rVV10", "program": "dft", "energy_above_hull_meV_per_atom": 0, "magnetic_order": "none"}, "notes_on_the_results": {"notes": ["The undoped crystal's own electrons and holes change the coefficient by 10 μV/K or more up to 10¹⁹ per cm³ at 600 K and up to 10²⁰ at 900 K, and the second set's often at heavier doping and lower temperature too. Those values hang on the gap, and on giving electrons and holes the same relaxation time. r²SCAN usually makes a gap too narrow. HSE06 gives these bands a gap of 0.53 eV.", "The bands have a gap of 0.33 eV, against a gap of 0.38 eV without spin–orbit coupling.", "Within 0.3 eV of their bottom, the conduction bands have minima at the zone-boundary point k = (0.5, 0.5, 0) (2 valleys), at a point near k = (0.99, 0.3, 0.01) (2 valleys, 0.06 eV higher), at a point near k = (0.95, 0.09, −0.45) (2 valleys, 0.21 eV higher), at a point near k = (0, 0.08, 0.5) (2 valleys, 0.22 eV higher) and further off at other points. Here k is in the reciprocal axes of the conventional cell. Valleys with a barrier of under 15 meV between them count as one. Where two bands cross, the interpolation can make the crossing look like a valley.", "The sums count the calculated bands' states within 1.2 eV of the band edges, with BoltzTraP2's limit on the Fermi function's argument (fd._FD_XMAX) set to 60. For the second set, our script finds the mean squared velocity at each energy in bins of 0.005 meV, on up to eight randomly shifted k-meshes.", "BoltzTraP2 interpolated the bands from 6,821 k-points that symmetry leaves distinct, and misses further points near the edges by about 1 meV. The crystal's lattice planes lie up to 8.2 Å apart, so each k-point near a band edge was put on a line of 16 across the zone, at right angles to those planes. As a check, the sums were repeated with lines of half as many, and with a Fourier series that is smoother from one line to the next, each time with other random shifts. That changes the given tables of Seebeck coefficients and conductivities by 5% or less, with a coefficient's size taken as at least 86 μV/K and at most 500. Any that it changes by over 5%, or doesn't give, is null, as is an axis's coefficient wherever its conductivity is. So is any mass or power factor that rests on one, or itself changes by over 10%, or whose best doping isn't settled. A Seebeck mass is also null where the coefficient is under 10 μV/K in size.", "The values without an axis are for grains of all orientations side by side. In so low a symmetry the axes are the conductivity's principal ones, which are found anew at each doping and temperature. It can conduct under 5% as well along the third as it does at best, so the coefficient there is of little use, and a few carriers of the other sign can set it."]}, "run_times": {"this_property": ["r²SCAN single point, 2 runs (9 atoms): 10 s (48 k-points) and 15 s (189 k-points) on 4 vCPUs (AMD EPYC).", "r²SCAN single point with band energies (9 atoms, 108 k-points, bands at 180 k-points): 12 s on 16 vCPUs (AMD EPYC).", "r²SCAN single point with band energies, 2 runs (9 atoms, 108 k-points): 16 s (bands at 39 k-points) and 16 s (bands at 15 k-points) on 4 vCPUs (AMD EPYC).", "r²SCAN+SOC single point with band energies, 4 runs (9 atoms, 81 k-points): from 16 s (bands at 14 k-points) to 71 s (bands at 304 k-points) on 16 vCPUs, summing to 3.0 min.", "r²SCAN+SOC single point with band energies, 25 runs (9 atoms, 81 k-points, bands at 249 k-points): 49 s to 1.7 min each on 16 vCPUs (Intel Xeon), summing to 30 min.", "BoltzTraP2, band interpolation and Boltzmann transport (9 atoms, 4 bands, 6,821 irreducible k-points): 10 min on 32 vCPUs (AMD EPYC).", "BoltzTraP2, band interpolation and Boltzmann transport, 2 runs (9 atoms, 4 bands): 3.2 min (3,417 irreducible k-points) and 7.1 min (6,821 irreducible k-points) on 16 vCPUs (AMD EPYC).", "BoltzTraP2, band interpolation and search for valleys (9 atoms, 4 bands, 602 irreducible k-points): 20 s on 4 vCPUs (Intel Xeon).", "Together these used 17 vCPU-hours."]}}